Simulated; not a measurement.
{"property": "how strain changes a point defect's energies", "host": "bixbyite In2O3", "formula": "In2O3", "defect": "Zn on a site of In paired with an interstitial F", "symbol": "Zn_In–F_i", "method": "Plane-wave PAW DFT, in a supercell of 160 sites with one k-point away from Γ, Gaussian smearing of 0.01 eV and no symmetry, at 0 K and without vibrations, dispersion or spin–orbit coupling. Each charge starts from its own lowest site, structure and spin, which a search of many sites, rebonded shapes and random moves had found in r²SCAN and HSE06, without strain and with an older build. HSE06 relaxed the atoms to 0.005 eV/Å without strain, and to 0.01 at each strain of the series. DD-r²SCAN and r²SCAN each moved the atoms again, without strain. Each method has its own lattice and elastic constants, and its cutoff's middle is 510 eV in HSE06, 570 eV in DD-r²SCAN and 570 eV in r²SCAN. DD-r²SCAN is a dielectric-dependent global hybrid on r²SCAN, whose 23.2% of exact exchange is the inverse of r²SCAN's optical permittivity. Each relaxed cell was searched for lower electronic states, with an open shell's net spin held. A strained one starts from the unstrained structure and magnetic order, so another form may come lower under strain. Dipoles come from the stress less the perfect supercell's, averaged over the defect's own symmetry. Charged formation energies have Kumagai and Oba's correction, with r²SCAN's static permittivity and its slope in the strain. Their dipoles take the band edge's own slope, in place of the program's estimated offset.", "known_error": "Against measurements, and as a share of their mean size, HSE06 missed the volumes of 12 dopants in Si, Ge, GaAs and diamond by 20% on average, the pressure shifts of 16 levels in Si, Ge, GaAs and InP by 19%, and the traceless dipoles of 6 defects in Si and diamond by 26%, with every clear sign right. Most of those levels' shifts are largely the band's own. No other host was checked, and so no oxide or nitride.", "definitions": "Strain and stress are positive in tension. The conventional cell's a lies along x and its b in the plane of x and y, and tensors are listed as xx, yy, zz, yz, xz and xy. The elastic dipole is minus the formation energy's slope in the strain, with the atoms' chemical potentials fixed. The relaxation volume is that energy's slope in the pressure, where 1 Å³ is 6.24 meV/GPa. It's the crystal's change of volume at a fixed number of sites. An atom's listed neighbours are only its nearest, and may leave out bonds that are over about a tenth longer. A charged defect's values depend on where its electrons go, and have the Fermi level tied to the valence band's top unless they name the conduction band. Where a strain splits either edge, dipoles and slopes take its mean, while the series takes the highest valence state and the lowest conduction one. Under biaxial strain the crystal is a film on the named plane with a free face, and under uniaxial stress a bar along the named direction with free sides, both by linear elasticity. Slopes are for the printed orientation under each equivalent plane or direction. The series takes at each sign the one that lowers the energy most, as if the defect could turn. Each charge is oriented and turned by itself, so the difference of two charges' printed slopes needn't be a level's. The values hold only for the printed form and its copies under the host's symmetry. Any form on an unlike site or along an unlike bond wasn't strained, though it can lie close in energy and have slopes of the other sign.", "notes": ["At the charge -2: In the search this pair lay above its separated parts at every Fermi level, so it isn't bound, and would last only while they can't move.", "By the search it can also take the charge 0 and +1, at which it wasn't strained.", "All the methods share a supercell and k-point that needn't have the host's symmetry. Where an unpaired electron has nearly equal orbitals to choose from, that can pick one or turn the dipole."], "host_crystal": {"space_group": "Ia-3", "a_b_c_Å": {"HSE06": [10.139, 10.139, 10.139], "DD-r²SCAN": [10.079, 10.079, 10.079], "r²SCAN": [10.157, 10.157, 10.157]}, "volume_per_atom_Å3": {"HSE06": 13.03, "DD-r²SCAN": 12.8, "r²SCAN": 13.1}, "bulk_modulus_GPa": {"HSE06": 171, "DD-r²SCAN": 186, "r²SCAN": 169}, "elastic_constants_in_HSE06_GPa": {"C11": 260, "C12": 127, "C44": 67}, "band_gap_eV": {"HSE06": 2.64, "DD-r²SCAN": 3.67, "r²SCAN": 1.67}, "gap_under_pressure_meV_per_GPa": {"HSE06": 37.1, "DD-r²SCAN": 35.6, "r²SCAN": 33.7}, "dipole_to_add_per_unit_charge_for_the_conduction_band_in_HSE06_eV": [6.3, 6.3, 6.3, 0.0, 0.0, 0.0]}, "states": [{"charge": -1, "net_spin_μB": 1, "structure_in_HSE06": {"point_group_within_0.04_Å": "1", "in_words": "One Zn has 6 O at 2.01 to 2.28 Å, and lies 0.18 Å from a site of In, which in the perfect crystal has 6 neighbours at a mean 2.18 Å. One F lies between the sites, with 2 In at 2.12 to 2.15 Å, 1 O at 2.33 Å and 2 O at 2.49 to 2.55 Å. One O has 1 Zn at 2.01 Å, 2 In at 2.20 to 2.27 Å and 1 F at 2.33 Å, and lies 0.78 Å from a site of O, which in the perfect crystal has 4 neighbours at a mean 2.18 Å. The largest moments, in μB, are 0.82 on O.", "nearest_atoms_Å": ["Zn 1.38 0.65 1.13", "O 0.30 0.29 -0.53", "F -1.68 -0.94 -0.60", "O 2.68 1.62 2.33", "In -1.02 -2.01 1.11", "O 0.27 -0.73 2.31", "In -1.32 0.69 -1.96", "O 2.65 -0.78 0.03", "O -0.08 2.07 2.00", "In 1.30 -1.49 -1.51", "O 2.27 2.01 -0.47", "O -2.50 -3.18 0.12", "O -2.93 -0.69 -2.80"]}, "Bader_charges_and_volumes_in_HSE06": "Zn +1.39 e and 9.4 Å³; F -0.79 e and 11.2 Å³; O -0.77 e and 12.4 Å³; the perfect host's In +1.97 e and 12.1 Å³; the perfect host's O -1.32 e and 13.6 Å³", "elastic_dipole_eV": {"HSE06": [3.9, 4.5, 5.7, -3.7, 0.8, 0.7], "DD-r²SCAN": [3.5, 4.4, 5.5, -3.9, 1.0, 0.7], "r²SCAN": [1.7, 2.9, 4.3, -3.6, 0.9, 0.5]}, "relaxation_volume_Å3": {"HSE06": 4.4, "DD-r²SCAN": 3.8, "r²SCAN": 2.8}, "relaxation_volume_with_the_Fermi_level_at_the_conduction_band_Å3": {"HSE06": -1.5, "DD-r²SCAN": -1.8, "r²SCAN": -2.6}, "slopes_of_the_formation_energy": {"meV_per_%_of_biaxial_strain": {"(0 0 1)": {"HSE06": -27, "DD-r²SCAN": -24, "r²SCAN": -3}, "(0 1 0)": {"HSE06": -52, "DD-r²SCAN": -46, "r²SCAN": -32}, "(1 0 0)": {"HSE06": -64, "DD-r²SCAN": -63, "r²SCAN": -55}}, "meV_per_%_of_strain_under_uniaxial_stress": {"[1 1 0]": {"HSE06": -19, "DD-r²SCAN": -18, "r²SCAN": -7}, "[1 -1 0]": {"HSE06": 0, "DD-r²SCAN": 2, "r²SCAN": 5}, "[1 0 -1]": {"HSE06": -8, "DD-r²SCAN": -3, "r²SCAN": 0}, "[1 0 1]": {"HSE06": -28, "DD-r²SCAN": -29, "r²SCAN": -22}, "[0 1 -1]": {"HSE06": -71, "DD-r²SCAN": -73, "r²SCAN": -66}, "[0 1 1]": {"HSE06": 27, "DD-r²SCAN": 29, "r²SCAN": 29}}}}, {"charge": -2, "net_spin_μB": 0, "structure_in_HSE06": {"point_group_within_0.1_Å": "1", "in_words": "One Zn has 6 O at 2.01 to 2.23 Å, and lies on a site of In, which in the perfect crystal has 6 neighbours at a mean 2.18 Å. One F lies between the sites, with 3 In at 2.21 to 2.23 Å, 6 O at 2.44 to 2.56 Å and 1 In at 2.45 Å.", "nearest_atoms_Å": ["F -1.81 -0.74 -0.74", "Zn 1.81 0.74 0.74", "O 0.58 -0.12 -0.59", "O 3.18 1.68 2.07", "O 2.79 2.09 -0.69", "O 0.43 2.16 1.74", "O 0.81 -0.62 2.15", "In -3.23 -2.12 -1.75", "In -0.76 0.68 -2.07", "In -0.40 -1.73 0.68", "O 3.20 -0.70 -0.23", "O -1.91 -3.11 -0.12", "In -3.22 0.66 0.68", "O -2.42 -0.65 -3.10", "O -1.85 1.80 -0.61", "O -1.95 -0.72 1.80", "O -4.36 -0.62 -0.70"]}, "Bader_charges_and_volumes_in_HSE06": "Zn +1.38 e and 9.5 Å³; F -0.82 e and 10.2 Å³", "elastic_dipole_eV": {"HSE06": [5.2, 4.6, 4.8, -1.9, 1.2, 0.6], "DD-r²SCAN": [4.8, 4.1, 4.4, -2.1, 1.3, 0.5], "r²SCAN": [3.9, 3.3, 3.5, -1.9, 1.1, 0.5]}, "relaxation_volume_Å3": {"HSE06": 4.5, "DD-r²SCAN": 3.8, "r²SCAN": 3.4}, "relaxation_volume_with_the_Fermi_level_at_the_conduction_band_Å3": {"HSE06": -7.3, "DD-r²SCAN": -7.6, "r²SCAN": -7.4}, "slopes_of_the_formation_energy": {"meV_per_%_of_biaxial_strain": {"(0 0 1)": {"HSE06": -51, "DD-r²SCAN": -45, "r²SCAN": -37}, "(0 1 0)": {"HSE06": -55, "DD-r²SCAN": -50, "r²SCAN": -41}, "(1 0 0)": {"HSE06": -43, "DD-r²SCAN": -37, "r²SCAN": -30}}, "meV_per_%_of_strain_under_uniaxial_stress": {"[1 1 0]": {"HSE06": -25, "DD-r²SCAN": -22, "r²SCAN": -19}, "[1 -1 0]": {"HSE06": -9, "DD-r²SCAN": -9, "r²SCAN": -6}, "[1 0 -1]": {"HSE06": -3, "DD-r²SCAN": 0, "r²SCAN": 1}, "[1 0 1]": {"HSE06": -34, "DD-r²SCAN": -35, "r²SCAN": -29}, "[0 1 -1]": {"HSE06": -40, "DD-r²SCAN": -40, "r²SCAN": -35}, "[0 1 1]": {"HSE06": 11, "DD-r²SCAN": 14, "r²SCAN": 15}}}}], "levels": [{"transition": "(-1/-2)", "above_the_valence_band_eV": {"HSE06": 1.7, "DD-r²SCAN": 2.27, "r²SCAN": 1.02}, "growth_of_its_distance_from_the_valence_band_meV_per_GPa": {"HSE06": 1, "DD-r²SCAN": 0, "r²SCAN": 4}, "growth_of_its_distance_from_the_conduction_band_meV_per_GPa": {"HSE06": 36, "DD-r²SCAN": 36, "r²SCAN": 30}}], "agreement_of_the_methods": "Each of the defect's volumes and slopes has 3 methods. Of the 20 that aren't close to zero, they agree on every sign, and their range is a median 26% of the largest size.", "series_in_HSE06": {"hydrostatic_pressure": {"volume_change_%": [-1.5, 0.0, 1.5], "pressure_GPa": [2.66, 0.0, -2.47], "band_gap_eV": [2.734, 2.637, 2.543], "charge_-1": {"change_in_formation_energy_meV": [68, 0, -72], "mean_distance_from_Zn_to_its_5_nearest_O_Å": [2.103, 2.117, 2.13], "mean_distance_from_F_to_its_2_nearest_In_Å": [2.13, 2.136, 2.143]}, "charge_-2": {"change_in_formation_energy_meV": [70, 0, -75], "mean_distance_from_Zn_to_its_6_nearest_O_Å": [2.148, 2.163, 2.178], "mean_distance_from_F_to_its_4_nearest_In_Å": [2.263, 2.277, 2.291]}, "(-1/-2)_above_the_valence_band_eV": [1.697, 1.695, 1.692]}, "biaxial_strain_on_(0 0 1)_unless_another_is_named": {"strain_%": [-2.0, -1.0, 0.0, 1.0, 2.0], "stress_GPa": [-5.54, -2.7, 0.0, 2.56, 4.99], "volume_change_per_unit_strain": 1.02, "band_gap_eV": [2.72, 2.685, 2.637, 2.558, 2.467], "rise_of_the_valence_top_beyond_its_mean_slope_meV": [38, 15, 0, 13, 33], "charge_-1": {"plane": ["(0 0 1)", "(0 0 1)", null, "(1 0 0)", "(1 0 0)"], "change_in_formation_energy_meV": [10, 10, 0, -76, -155], "mean_distance_from_Zn_to_its_5_nearest_O_Å": [2.107, 2.112, 2.117, 2.127, 2.137], "mean_distance_from_F_to_its_2_nearest_In_Å": [2.143, 2.14, 2.136, 2.155, 2.174]}, "charge_-2": {"plane": ["(1 0 0)", "(1 0 0)", null, "(0 1 0)", "(0 1 0)"], "change_in_formation_energy_meV": [33, 18, 0, -77, -159], "mean_distance_from_Zn_to_its_6_nearest_O_Å": [2.148, 2.155, 2.163, 2.176, 2.19], "mean_distance_from_F_to_its_4_nearest_In_Å": [2.262, 2.269, 2.277, 2.287, 2.3]}, "(-1/-2)_above_the_valence_band_eV": [1.718, 1.703, 1.695, 1.694, 1.691]}, "uniaxial_stress_along_[1 1 0]_unless_another_is_named": {"strain_%": [-1.0, 0.0, 1.0], "stress_GPa": [-1.81, 0.0, 1.74], "volume_change_per_unit_strain": 0.35, "band_gap_eV": [2.654, 2.637, 2.612], "rise_of_the_valence_top_beyond_its_mean_slope_meV": [5, 0, 3], "charge_-1": {"direction": ["[0 1 1]", null, "[0 1 -1]"], "change_in_formation_energy_meV": [-34, 0, -73], "mean_distance_from_Zn_to_its_5_nearest_O_Å": [2.109, 2.117, 2.115], "mean_distance_from_F_to_its_2_nearest_In_Å": [2.141, 2.136, 2.154]}, "charge_-2": {"direction": ["[0 1 1]", null, "[0 1 -1]"], "change_in_formation_energy_meV": [-23, 0, -47], "mean_distance_from_Zn_to_its_6_nearest_O_Å": [2.161, 2.163, 2.166], "mean_distance_from_F_to_its_4_nearest_In_Å": [2.275, 2.277, 2.281]}, "(-1/-2)_above_the_valence_band_eV": [1.706, 1.695, 1.722]}}, "run_times": ["HSE06 relaxation and search for lower states of the perfect supercell, in the DFT code (160 atoms): 33 s on one H200.", "HSE06 relaxation and search for lower states, in the DFT code, 2 runs (161 atoms): 36 to 43 s each on one H100.", "HSE06 relaxations and searches for lower states under strain of the perfect supercell, in the DFT code (160 atoms): 53 s on one H100.", "HSE06 relaxations and searches for lower states under strain of the perfect supercell, in the DFT code, 5 runs (160 atoms): 51 to 116 s each on one H200.", "HSE06 relaxations and searches for lower states under strain, in the DFT code, 2 runs (161 atoms): 220 to 283 s each on one H100.", "DD-r²SCAN relaxation and search for lower states of the perfect supercell, in the DFT code (160 atoms): 50 s on one H100.", "DD-r²SCAN relaxation and search for lower states, in the DFT code, 2 runs (161 atoms): 45 to 58 s each on one H100.", "r²SCAN relaxation and search for lower states of the perfect supercell, in the DFT code (160 atoms): 91 s on 16 vCPUs (AMD EPYC).", "r²SCAN relaxation and search for lower states, in the DFT code, 2 runs (161 atoms): 163 to 352 s each on 16 vCPUs (AMD EPYC 9755)."]}